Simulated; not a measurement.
{"formula": "Tl2ZrW3O12", "space_group": "C2", "property": "orbital make-up of the electronic states", "method": {"name": "r²SCAN, with Löwdin's projections of the states", "program": "our DFT code", "known_error": "In our tests on 61 crystals, our DFT code and VASP agreed within 0.05 eV on a centre and 1 point on a share nine times in ten, but another choice of orbitals often changes a share by 10 to 60% of itself, and typically moves a centre by 0.1 eV, or by 0.3 for an early metal's d and 0.7 for a metal's p."}, "notes": ["Our DFT code projects the states on free atoms' orbitals, made orthogonal by Löwdin's method, and our own script averages over energy, so counts and shares are approximate.", "A shell's centre is the mean energy of the middle 80% of its filled states, over all its element's atoms, and its marks are the means around their 10% and 90% points. Its count includes its share of the bonds, so a formally empty shell has one too.", "What a shell has below the lowest energy that is counted, as in the 2s bands of N, O and F, is left out, so its count can be short.", "Energies are from the valence-band top, and states are counted down to −12 eV, or −17 for Tl 6s. A shell may have gaps between its marks, so its centre is a mean and needn't be a level. Weight in a distant band can pull a mark far out, and the centre too.", "The shares of the highest filled and the lowest empty state are means over any states that are degenerate with them. Those within 0.3 eV can differ, since a flatter band nearby can outweigh that state.", "The rest of the states lies in shells that aren't named, such as most elements' outer s, or in no orbital, as between the atoms. Most metals' empty p shells aren't projected on, so their neighbours' counts and shares take in part of that weight.", "These states are calculated without spin–orbit coupling, which would split Tl 6p and W 5d.", "The remaining notes are on the crystal's structure and ground state.", "In a wide-gap oxide of Ti, V, Nb, Ta, Mo or W, the gap in r²SCAN is typically 0 to 15% below the measured edge of absorption, by our tests."], "values": {"filled_shells": {"Tl 6s": {"electrons_per_atom": 1.9, "centre_eV": -2.44, "lower_mark_eV": -4.6, "upper_mark_eV": -0.4}, "Tl 6p": {"electrons_per_atom": 0.4, "centre_eV": -2.17, "lower_mark_eV": -4.7, "upper_mark_eV": -0.5}, "Zr 4d": {"electrons_per_atom": 1.7, "centre_eV": -2.92, "lower_mark_eV": -4.9, "upper_mark_eV": -0.9}, "W 5d": {"electrons_per_atom": 3.1, "centre_eV": -4.04, "lower_mark_eV": -5.6, "upper_mark_eV": -2.1}, "O 2p": {"electrons_per_atom": 4.8, "centre_eV": -2.23, "lower_mark_eV": -4.9, "upper_mark_eV": -0.4}}, "shares_within_0.3_eV_of_the_valence_band_top_percent": {"O 2p": 91, "Tl 6s": 5, "W 5d": 1, "Tl 6p": 1, "Zr 4d": 1, "the rest": 1}, "shares_within_0.3_eV_of_the_conduction_band_bottom_percent": {"W 5d": 67, "O 2p": 25, "Tl 6p": 3, "Zr 4d": 1, "the rest": 4}, "shares_of_the_highest_filled_state_percent": {"O 2p": 98, "the rest": 1}, "shares_of_the_lowest_empty_state_percent": {"W 5d": 68, "O 2p": 24, "Tl 6p": 2, "Zr 4d": 1, "the rest": 4}}, "structure": {"cell": {"a": 12.701, "b": 7.533, "c": 7.375, "beta": 125.04}, "sites": [["Tl", "4c", 0.1443, 0, 0.3878], ["Zr", "2a", 0, 0.6204, 0], ["W", "2b", 0, 0.5829, 0.5], ["W", "4c", 0.249, 0.8331, 0.9837], ["O", "4c", 0.065, 0.633, 0.3322], ["O", "4c", 0.1227, 0.4297, 0.6909], ["O", "4c", 0.1258, 0.795, 0.6928], ["O", "4c", 0.1334, 0.4319, 0.0602], ["O", "4c", 0.1347, 0.8195, 0.0689], ["O", "4c", 0.1883, 0.1148, 0.9394]], "relaxed_in": "r²SCAN", "starting_structure": "a guess, made by putting other elements into another crystal's structure, and relaxing or resizing it with learned potentials"}, "ground_state": {"method": "r²SCAN", "program": "our DFT code", "energy_above_hull_meV_per_atom": 3, "magnetic_order": "none"}, "run_times": {"this_property": ["Our DFT code, r²SCAN single point with density of states (18 atoms, 4×4×4 k-mesh, 9×9×9 k-mesh for the density of states): 50 s on 16 vCPUs (AMD EPYC)."]}}